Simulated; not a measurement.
{"material": "amorphous Si₅₀Al₂₄Sc₁₇Y₉ oxynitride with 29% N", "family": "silicate, aluminate and oxynitride glasses", "design": {"Al": 24, "Mg": 0, "Sr": 0, "La": 0, "Y": 9, "Sc": 17, "Ta": 0, "Ti": 0, "nitrogen": 29}, "nominal_atomic_percent": {"Si": 19.77, "Al": 9.49, "Sc": 6.72, "Y": 3.56, "O": 42.92, "N": 17.53}, "method": "One small cell of this glass, which a learned potential quenched from the melt. r²SCAN in the DFT code relaxed the atoms without spin, in a cell whose volume the potential had set, and HSE06 was run on the result. A gap lies between a cell's highest filled and lowest empty levels at Γ, so tail and defect states count. The formation energy is from the elements' crystals and O₂ and N₂ molecules, with no correction. The quench is many orders of magnitude faster than any real melt's, and the glass has no hydrogen or pores, so a deposited film may be denser or lighter. This composition may crystallise, unmix or lose nitrogen when it is really melted.", "check_against_measurements": "None of these values has been checked against measurements.", "atoms_in_the_cell": {"Al": 8, "N": 14, "O": 35, "Sc": 5, "Si": 16, "Y": 3}, "shows_crystalline_order": false, "formation_energy_ev_per_atom": -2.56, "r2scan_gap_ev": 3.654, "hse06_gap_ev": 4.639, "relaxation": {"converged": true, "steps": 11, "energy_change_ev": -0.13, "largest_force_left_ev_per_angstrom": 0.042}, "structure_from_the_learned_potential": {"cubic_cell_side_angstrom": 10.004, "positions_angstrom": {"Al": [[4.705, 3.857, 3.564], [0.967, 7.506, 3.436], [5.385, 8.085, 8.073], [6.313, 1.017, 2.9], [3.013, 5.555, 8.341], [2.407, 8.312, 7.911], [5.142, 0.869, 9.95], [7.745, 1.79, 8.452]], "N": [[0.637, 4.881, 1.481], [9.168, 7.117, 3.277], [6.419, 4.891, 7.575], [2.445, 5.511, 6.644], [5.075, 0.075, 1.693], [8.926, 4.226, 3.621], [8.457, 8.784, 5.798], [6.076, 2.316, 9.113], [6.379, 5.098, 10.004], [9.833, 6.151, 5.642], [0.789, 3.483, 5.413], [3.984, 4.125, 8.976], [2.486, 1.065, 4.692], [2.009, 6.079, 3.991]], "O": [[7.923, 0.957, 2.269], [7.21, 0.976, 6.955], [2.977, 9.064, 6.405], [0.762, 0.424, 6.762], [7.329, 6.053, 5.089], [5.727, 2.547, 3.337], [1.842, 5.996, 9.577], [0.953, 8.61, 4.91], [5.214, 4.759, 5.063], [1.572, 3.054, 9.036], [4.555, 4.998, 2.165], [0.38, 0.343, 1.247], [9.206, 2.796, 1.047], [8.365, 0.674, 9.632], [0.678, 7.877, 7.508], [6.872, 7.414, 8.529], [8.972, 1.515, 4.976], [3.034, 3.549, 3.781], [8.896, 5.766, 8.888], [3.464, 1.553, 0.098], [5.431, 8.247, 6.293], [2.057, 9.043, 9.425], [3.21, 1.902, 7.472], [5.046, 9.725, 8.571], [0.816, 2.468, 2.974], [1.748, 7.875, 1.889], [5.045, 7.308, 1.12], [3.83, 7.199, 8.163], [7.018, 6.052, 2.318], [7.732, 3.582, 5.759], [4.7, 7.998, 3.679], [8.451, 7.796, 0.704], [9.16, 2.824, 8.107], [6.571, 0.275, 4.644], [6.907, 8.472, 2.713]], "Sc": [[10.002, 4.208, 9.583], [0.918, 2.281, 7.26], [6.732, 8.119, 4.805], [2.404, 5.758, 1.796], [2.267, 9.923, 1.122]], "Si": [[3.154, 2.659, 8.928], [9.91, 3.664, 2.313], [1.876, 2.546, 4.225], [9.839, 7.85, 6.096], [5.729, 5.802, 1.359], [8.815, 5.821, 4.294], [5.283, 8.504, 2.238], [5.667, 3.947, 8.92], [9.081, 3.147, 4.941], [7.962, 0.397, 5.635], [1.349, 5.279, 5.431], [7.279, 5.89, 8.743], [1.773, 9.925, 5.613], [7.994, 7.372, 2.127], [6.627, 4.755, 5.913], [8.95, 1.095, 1.06]], "Y": [[3.833, 6.753, 5.358], [0.313, 7.578, 9.802], [4.812, 0.635, 6.514]]}}, "structure_relaxed_by_dft": {"cubic_cell_side_angstrom": 10.004, "positions_angstrom": {"Al": [[4.707, 3.809, 3.58], [0.947, 7.516, 3.431], [5.379, 8.055, 8.085], [6.34, 0.982, 2.908], [2.985, 5.541, 8.308], [2.427, 8.4, 7.9], [5.146, 0.863, 9.957], [7.754, 1.818, 8.452]], "N": [[0.628, 4.94, 1.509], [9.143, 7.138, 3.316], [6.417, 4.89, 7.581], [2.477, 5.435, 6.593], [5.102, 0.056, 1.683], [8.904, 4.24, 3.633], [8.47, 8.78, 5.829], [6.046, 2.291, 9.056], [6.373, 5.052, 0.005], [9.831, 6.152, 5.662], [0.78, 3.467, 5.394], [3.968, 4.128, 8.971], [2.446, 1.036, 4.556], [1.989, 6.087, 3.993]], "O": [[7.95, 0.983, 2.285], [7.234, 0.974, 6.962], [2.997, 9.118, 6.378], [0.783, 0.443, 6.735], [7.304, 6.054, 5.103], [5.727, 2.497, 3.372], [1.751, 5.92, 9.491], [0.963, 8.596, 4.925], [5.209, 4.694, 5.088], [1.583, 3.017, 9.025], [4.58, 4.968, 2.194], [0.406, 0.423, 1.249], [9.186, 2.86, 1.031], [8.356, 0.721, 9.654], [0.727, 7.891, 7.495], [6.851, 7.396, 8.593], [8.96, 1.513, 4.97], [3.013, 3.551, 3.742], [8.892, 5.776, 8.918], [3.462, 1.54, 0.097], [5.457, 8.233, 6.313], [2.067, 9.046, 9.442], [3.243, 1.903, 7.451], [5.019, 9.695, 8.586], [0.782, 2.518, 2.946], [1.719, 7.895, 1.887], [5.051, 7.265, 1.126], [3.791, 7.197, 8.103], [7.062, 6.037, 2.28], [7.72, 3.566, 5.766], [4.699, 7.983, 3.672], [8.491, 7.871, 0.737], [9.161, 2.86, 8.101], [6.595, 0.243, 4.658], [6.9, 8.465, 2.715]], "Sc": [[0.112, 4.292, 9.582], [0.882, 2.299, 7.269], [6.734, 8.113, 4.812], [2.404, 5.719, 1.894], [2.256, 9.958, 1.123]], "Si": [[3.163, 2.643, 8.914], [9.872, 3.712, 2.302], [1.851, 2.544, 4.18], [9.86, 7.851, 6.105], [5.747, 5.761, 1.373], [8.795, 5.83, 4.316], [5.281, 8.481, 2.226], [5.645, 3.937, 8.904], [9.063, 3.139, 4.943], [7.976, 0.387, 5.643], [1.332, 5.253, 5.422], [7.278, 5.872, 8.772], [1.779, 9.947, 5.573], [8.003, 7.384, 2.128], [6.62, 4.742, 5.92], [8.966, 1.155, 1.067]], "Y": [[3.817, 6.748, 5.392], [0.315, 7.57, 9.792], [4.871, 0.662, 6.586]]}}, "run_times": ["a learned potential's quench at 7 K/ps in LAMMPS, 4 melts to a run, 4 runs (402 atoms): 4,419 to 4,639 s each on 4 vCPUs (AMD EPYC).", "a learned potential's quench of 6 small cells in LAMMPS (81 atoms): 243 s on 4 vCPUs (AMD EPYC).", "r²SCAN relaxation, 6 runs (81 to 83 atoms): 30 to 93 s each on 16 vCPUs (Intel Xeon).", "r²SCAN single point, 6 runs (81 to 83 atoms): 9 to 15 s each on 16 vCPUs (Intel Xeon).", "HSE06 single point, 6 runs (81 to 83 atoms): 21 to 41 s each on 16 vCPUs (Intel Xeon)."]}